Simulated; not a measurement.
{"material": "P4/mcc NbTe₄(100) on R-3m AgScO₂(11-20)", "family": "metals on semiconductors and insulators", "design": {"substrate": "AgScO2", "film": "NbTe4", "fit": 1}, "method": "One abrupt interface between two stoichiometric slabs in vacuum, at 0 K, with the film strained to the substrate. Indices are on the axes of each space group's standard setting. Each crystal was relaxed beforehand in r²SCAN+rVV10 in VASP. The learned potential PET-MAD ranked its faces and endings, and with D3 chose the arrangement, and but for magnetic metals and some other magnets set the film's thinning and inner displacements and each slab's far face, which DFT holds as they are. r²SCAN+rVV10 in our DFT code (PAW, 480 eV, dipole correction) relaxed up to 6 Å on each side of the interface, and the same atoms of each slab alone, for up to three pairs of endings. The values are those of the pair with the highest work of separation less the cost of its two cuts, which is the potential's less what the bare slabs gain in DFT. Band edges are those of the unstrained bulk crystals in HSE06, plus any spin–orbit shift from r²SCAN in VASP, lined up by the atoms' potentials in each slab's middle, and followed to the interface along any field there.", "check_against_measurements": {"summary": "The barriers were compared with published measurements on 249 pairs, whatever face was measured and with a pair's two barriers related by its measured gap, and were 0.45 eV off for electrons and 0.53 for holes (root mean square), with the largest misses on wide gaps. Their differences between two substrates under one metal beat predicting none, though for electrons only narrowly without the gaps of over 5 eV, but those between two metals on one substrate didn't: they were 0.44 eV off against 0.38, though 70% of those measured at 0.2 eV or more had the right sign. The works were compared with those of 62 pairs, mostly from liquid drops on ceramics or glass and then raised by 28% (the median by which the solid metals' calculated surface energies exceed their liquids' measured surface tensions), and were 0.76 J/m² too high on average, most of all on nitrides, SiC and diamond, and their differences were worse than predicting none (1.04 against 0.54 J/m²). The dipole is unchecked. Where two metals' barriers were calculated to differ by 0.65 eV or more, the measured difference was typically a third of that, so a ranking of metals is the calculation's, and may not hold in real contacts. The 25 electron barriers that were calculated at 0.6 eV or less, with 1.5 eV or more for holes, were 0.5 eV too low on average. About a fifth of the library was added after this comparison: most of its magnets, ordered alloys and semimetals, every crystal of over 24 atoms, and those with Pr, Nd or a noble gas. Eleven electron barriers with those metals, seven of them Cr's, were then 0.77 eV off, or 0.43 without Cr on BN, which was 2.2 eV too low. Three more were stopped unfinished.", "properties": {"electron barrier": {"bar": "missed, with an error in a change of substrate of 0.63 eV, against a bar of 0.40 and 1.31 for predicting no change", "least_change_taken_as_resolved": "0.65 eV"}, "hole barrier": {"bar": "missed, with an error in a change of substrate of 0.80 eV, against a bar of 0.40 and 1.71 for predicting no change", "least_change_taken_as_resolved": "0.8 eV"}}, "failed": {"a barrier's change between two metals on one substrate": "an error of 0.44 eV, against a bar of 0.40 and 0.38 for predicting no change", "work of separation": "an error in a change of 1.04 J/m², against a bar of 0.45 and 0.54 for predicting no change"}}, "known_limit": "Against measurements of liquid metals on crystals with a gap, this method's works of separation did worse than predicting no change. They are those of ideal, clean faces, and can be many times the measured ones, above all on diamond, SiC and nitrides. Our DFT code often warns that a k-mesh, which is shifted off Γ, lacks the crystal's symmetry. For 107 bulk crystals with that warning, the HSE06 gaps were within 0.1 eV of VASP's. Its effect on the slabs is untested.", "warnings": ["Nothing tests how far the two crystals would react in time, or whether this interface could be grown. Other faces, endings or oxygen contents can give very different values."], "substrate": {"formula": "AgScO2", "space_group": "R-3m", "lattice_lengths_A": [3.199, 3.199, 18.572], "face": "(11-20)", "cells_in_the_ending": 1, "outer_planes_before_relaxing": "AgScO₂, AgScO₂ at 1.6 Å", "on_the_relaxed_bare_face": "each element's outermost atom lies at a depth of 0.0 Å for O, 0.1 Å for Ag and 0.1 Å for Sc", "hse06_gap_eV": 3.52, "r2scan_rvv10_gap_without_spin_orbit_coupling_eV": 2.52, "spin_orbit_coupling_included": true, "bare_ionisation_energy_eV": 5.53, "bare_electron_affinity_eV": 2.01}, "film": {"formula": "NbTe4", "space_group": "P4/mcc", "lattice_lengths_A": [6.55, 6.55, 6.895], "face": "(100)", "cells_in_the_ending": 1, "outer_planes_before_relaxing": "Te₂, Te₂ at 1.2 Å, Nb₂ at 2.1 Å", "on_the_relaxed_bare_face": "each element's outermost atom lies at a depth of 0.0 Å for Te and 2.2 Å for Nb", "note": "The lattice lengths are the unstrained crystal's, and the bare levels the strained film's.", "bare_work_function_eV": 4.84}, "fit": "3 cells of NbTe₄(100) on 4 of AgScO₂(11-20), with [010] along [1-10-1], in 137.2 Å² and 252 atoms; the film is strained by +2.7% and −1.4% in the plane and +0.0% along its normal", "values": {"electron_barrier_eV": 2.02, "hole_barrier_eV": 1.5, "work_of_separation_J_per_m2": 0.6, "shortest_distance_across_A": 2.29, "interface_dipole_eV": 0.81}, "standard_errors": {}, "definitions": {"electron_barrier_eV": "The substrate's conduction edge less the Fermi level.", "hole_barrier_eV": "The Fermi level less the substrate's valence edge.", "work_of_separation_J_per_m2": "The energy to part the interface into two relaxed slabs, with the film still strained.", "shortest_distance_across_A": "The shortest distance between an atom of the substrate and one of the film.", "interface_dipole_eV": "How far joining raises the film's levels against the substrate's, from where a common vacuum level puts them."}, "search": ["the learned potential PET-MAD, with D3's dispersion, relaxed 32 placings, and has a work of separation of 0.63 J/m² for this one", "AgScO₂ ends, before relaxing and in one cell of its face, in AgScO₂, AgScO₂ at 1.6 Å", "NbTe₄ ends, before relaxing and in one cell of its face, in Te₂, Te₂ at 1.2 Å, Nb₂ at 2.1 Å"], "other_endings": [], "bonding": "shortest distance across 2.29 Å (Te–O, the film's atom first); contacts within 1.17 times their covalent radii and 0.7 Å of both atoms' shortest: Te–O 1.5 per nm² at 2.29–2.30 Å, Te–Sc 2.9 per nm² at 2.97–3.36 Å, Te–Ag 1.5 per nm² at 3.02–3.03 Å", "structure": {"cell_A": [[1.847, 6.191, 0.0], [-20.319, 6.191, 0.0], [0.0, 0.0, 44.8]], "symbols": "Ag Sc O O Ag Sc O O Ag Sc O O Ag Sc O O Ag Sc O O Ag Sc O O Ag Sc O O Ag Sc O O Ag Sc O O Ag Sc O O Ag Sc O O Ag Sc O O Ag Sc O O Ag Sc O O Ag Sc O O Ag Sc O O Ag Sc O O Ag Sc O O Ag Sc O O Ag Sc O O Ag Sc O O Ag Sc O O Ag Sc O O Ag Sc O O Ag Sc O O Ag Sc O O Ag Sc O O Ag Sc O O Ag Sc O O Ag Sc O O Ag Sc O O Ag Sc O O Ag Sc O O Ag Sc O O Ag Sc O O Ag Sc O O Ag Sc O O Ag Sc O O Ag Sc O O Ag Sc O O Ag Sc O O Ag Sc O O Ag Sc O O Ag Sc O O Ag Sc O O Ag Sc O O Ag Sc O O Ag Sc O O Te Te Te Te Nb Nb Te Te Te Te Te Te Te Te Nb Nb Te Te Te Te Te Te Te Te Nb Nb Te Te Te Te Te Te Te Te Nb Nb Te Te Te Te Te Te Te Te Nb Nb Te Te Te Te Te Te Te Te Nb Nb Te Te Te Te", "substrate_atoms": 192, "positions_from_the_learned_potential_A": [[-12.01, 6.18, 7.37], [-8.31, 9.28, 7.37], [-11.86, 4.13, 7.24], [-12.16, 8.24, 7.25], [-9.24, 6.19, 8.89], [-11.08, 9.28, 8.67], [-12.93, 10.31, 8.8], [-9.24, 8.25, 8.8], [-12.01, 6.19, 10.42], [-8.31, 9.29, 10.43], [-12.0, 4.11, 10.39], [-12.01, 8.27, 10.39], [-9.24, 6.19, 11.98], [-11.08, 9.29, 11.98], [-12.93, 10.31, 11.98], [-9.24, 8.26, 11.98], [-12.01, 6.19, 13.58], [-10.16, 3.1, 13.58], [-12.01, 4.12, 13.58], [-12.01, 8.26, 13.58], [-9.24, 6.19, 15.18], [-11.08, 9.29, 15.18], [-12.93, 10.31, 15.18], [-9.24, 8.26, 15.18], [-12.01, 6.19, 16.78], [-10.16, 3.1, 16.78], [-12.01, 4.12, 16.78], [-12.01, 8.26, 16.78], [-9.24, 6.19, 18.38], [-11.08, 9.29, 18.38], [-12.93, 10.31, 18.38], [-9.24, 8.26, 18.38], [-12.01, 6.2, 19.96], [-10.16, 3.1, 19.98], [-12.01, 4.13, 19.96], [-12.01, 8.27, 19.97], [-9.23, 6.2, 21.51], [-11.08, 9.3, 21.54], [-12.93, 10.32, 21.58], [-9.25, 8.27, 21.53], [-12.0, 6.22, 23.09], [-10.16, 3.1, 23.21], [-12.01, 4.15, 23.14], [-12.0, 8.29, 23.19], [-14.75, 6.2, 24.72], [-11.02, 9.31, 24.64], [-12.77, 10.34, 24.71], [-9.35, 8.25, 24.59], [-6.46, 6.18, 7.37], [-4.62, 3.09, 7.37], [-6.31, 4.13, 7.24], [-6.62, 8.24, 7.25], [-3.7, 6.19, 8.89], [-7.39, 3.09, 8.67], [-9.23, 4.12, 8.8], [-5.54, 2.06, 8.8], [-6.46, 6.19, 10.42], [-4.62, 3.09, 10.43], [-6.46, 4.11, 10.39], [-6.47, 8.27, 10.39], [-3.69, 6.19, 11.98], [-7.39, 3.1, 11.98], [-9.24, 4.12, 11.98], [-5.54, 2.07, 11.98], [-6.47, 6.19, 13.58], [-4.62, 3.1, 13.58], [-6.47, 4.12, 13.58], [-6.47, 8.26, 13.58], [-3.69, 6.19, 15.18], [-7.39, 3.1, 15.18], [-9.24, 4.12, 15.18], [-5.54, 2.07, 15.18], [-6.47, 6.19, 16.78], [-4.62, 3.1, 16.78], [-6.47, 4.12, 16.78], [-6.47, 8.26, 16.78], [-3.69, 6.19, 18.38], [-7.39, 3.1, 18.38], [-9.24, 4.12, 18.38], [-5.54, 2.07, 18.38], [-6.46, 6.19, 19.96], [-4.62, 3.1, 19.99], [-6.46, 4.12, 19.97], [-6.46, 8.26, 19.96], [-3.71, 6.18, 21.59], [-7.4, 3.1, 21.53], [-9.22, 4.12, 21.52], [-5.54, 2.07, 21.58], [-6.46, 6.18, 23.1], [-4.66, 3.04, 23.27], [-6.47, 4.11, 23.19], [-6.45, 8.25, 23.15], [-9.24, 6.2, 24.48], [-7.45, 3.1, 24.64], [-9.13, 4.15, 24.59], [-5.71, 2.06, 24.71], [-0.92, 6.18, 7.37], [0.92, 3.09, 7.37], [-0.77, 4.13, 7.24], [-2.93, 2.04, 7.25], [1.84, 6.19, 8.89], [-1.85, 3.09, 8.67], [-3.69, 4.12, 8.8], [-0.0, 2.06, 8.8], [-0.92, 6.19, 10.42], [0.92, 3.09, 10.43], [-0.92, 4.11, 10.39], [-2.77, 2.08, 10.39], [-0.0, 0.0, 11.98], [-1.85, 3.1, 11.98], [-3.69, 4.12, 11.98], [-0.0, 2.07, 11.98], [-0.92, 6.19, 13.58], [0.92, 3.1, 13.58], [-0.92, 4.12, 13.58], [-2.77, 2.07, 13.58], [-0.0, 0.0, 15.18], [-1.85, 3.1, 15.18], [-3.69, 4.12, 15.18], [0.0, 2.07, 15.18], [-0.92, 6.19, 16.78], [0.92, 3.1, 16.78], [-0.92, 4.12, 16.78], [-2.77, 2.07, 16.78], [-0.0, 0.0, 18.38], [-1.85, 3.1, 18.38], [-3.69, 4.12, 18.38], [0.0, 2.07, 18.38], [-0.93, 6.19, 19.96], [-19.4, 9.29, 19.98], [-0.93, 4.12, 19.97], [-2.78, 2.07, 19.97], [-20.32, 6.2, 21.53], [-1.87, 3.09, 21.52], [-3.71, 4.1, 21.6], [-0.01, 2.09, 21.54], [-0.94, 6.19, 23.1], [0.92, 3.11, 23.2], [-0.96, 4.12, 23.16], [-2.8, 2.06, 23.17], [-3.72, 6.2, 24.71], [-1.78, 3.05, 24.61], [-3.6, 4.1, 24.86], [-0.11, 2.03, 24.59], [-17.55, 6.18, 7.37], [-13.86, 9.28, 7.37], [-15.55, 10.32, 7.24], [-17.7, 8.24, 7.25], [-14.78, 6.19, 8.89], [-16.63, 9.28, 8.67], [-18.47, 10.31, 8.8], [-14.78, 8.25, 8.8], [-17.55, 6.19, 10.42], [-13.85, 9.29, 10.43], [-15.7, 10.3, 10.39], [-17.55, 8.27, 10.39], [-14.78, 6.19, 11.98], [-16.62, 9.29, 11.98], [-18.47, 10.31, 11.98], [-14.78, 8.26, 11.98], [-17.55, 6.19, 13.58], [-13.85, 9.29, 13.58], [-15.7, 10.31, 13.58], [-17.55, 8.26, 13.58], [-14.78, 6.19, 15.18], [-16.62, 9.29, 15.18], [-18.47, 10.31, 15.18], [-14.78, 8.26, 15.18], [-17.55, 6.19, 16.78], [-13.85, 9.29, 16.78], [-15.7, 10.31, 16.78], [-17.55, 8.26, 16.78], [-14.78, 6.19, 18.38], [-16.62, 9.29, 18.38], [-18.47, 10.31, 18.38], [-14.78, 8.26, 18.38], [-17.53, 6.2, 19.96], [-13.85, 9.28, 19.99], [-15.69, 10.32, 19.96], [-17.53, 8.27, 19.97], [-14.76, 6.21, 21.59], [-16.6, 9.31, 21.52], [-18.46, 10.31, 21.54], [-14.76, 8.29, 21.61], [-17.52, 6.21, 23.1], [-13.81, 9.35, 23.27], [-15.67, 10.34, 23.17], [-17.52, 8.28, 23.16], [-20.31, 6.2, 24.58], [-16.68, 9.36, 24.61], [-18.36, 10.38, 24.59], [-14.87, 8.3, 24.84], [-7.75, 5.07, 37.55], [-3.99, 5.28, 37.56], [-6.98, 7.65, 36.48], [-4.77, 2.7, 36.48], [-2.48, 4.14, 35.36], [-5.87, 5.18, 35.36], [-8.18, 3.67, 34.49], [-3.57, 6.68, 34.49], [-7.27, 6.68, 33.28], [-4.48, 3.68, 33.27], [-7.91, 4.81, 31.11], [-3.93, 5.51, 31.07], [-7.0, 7.81, 29.85], [-4.79, 2.71, 29.71], [-2.18, 4.07, 29.08], [-6.15, 5.27, 29.0], [-8.2, 3.67, 27.85], [-3.62, 6.42, 27.99], [-7.26, 6.39, 26.71], [-4.32, 3.64, 27.02], [-0.98, 3.01, 37.55], [-17.53, 9.4, 37.56], [-0.2, 5.59, 36.48], [-18.31, 6.83, 36.48], [-16.03, 8.27, 35.36], [0.9, 3.11, 35.36], [-1.41, 1.6, 34.49], [-17.11, 10.81, 34.49], [-0.5, 4.61, 33.28], [-18.03, 7.8, 33.27], [-1.01, 2.69, 31.2], [-17.49, 9.73, 31.21], [-0.09, 5.72, 30.0], [-18.42, 6.69, 30.0], [-16.32, 8.34, 29.08], [0.92, 3.11, 29.03], [-1.32, 1.59, 27.98], [-17.18, 10.82, 27.98], [-0.5, 4.45, 26.89], [-18.0, 7.98, 26.89], [-14.52, 7.13, 37.55], [-10.76, 7.34, 37.56], [-13.75, 9.71, 36.48], [-11.54, 4.77, 36.48], [-9.26, 6.21, 35.36], [-12.64, 7.24, 35.36], [-14.95, 5.73, 34.49], [-10.34, 8.74, 34.49], [-14.04, 8.74, 33.28], [-11.25, 5.74, 33.27], [-14.57, 6.9, 31.07], [-10.59, 7.61, 31.11], [-13.71, 9.7, 29.71], [-11.5, 4.6, 29.85], [-9.25, 6.21, 28.87], [-12.35, 7.15, 29.0], [-14.88, 5.99, 27.98], [-10.29, 8.74, 27.84], [-14.17, 8.77, 27.03], [-11.23, 6.02, 26.71]], "relaxed_positions_A": [[-12.01, 6.18, 7.37], [-8.31, 9.28, 7.37], [-11.86, 4.13, 7.24], [-12.16, 8.24, 7.25], [-9.24, 6.19, 8.89], [-11.08, 9.28, 8.67], [-12.93, 10.31, 8.8], [-9.24, 8.25, 8.8], [-12.01, 6.19, 10.42], [-8.31, 9.29, 10.43], [-12.0, 4.11, 10.39], [-12.01, 8.27, 10.39], [-9.24, 6.19, 11.98], [-11.08, 9.29, 11.98], [-12.93, 10.31, 11.98], [-9.24, 8.26, 11.98], [-12.01, 6.19, 13.58], [-10.16, 3.1, 13.58], [-12.01, 4.12, 13.58], [-12.01, 8.26, 13.58], [-9.24, 6.19, 15.18], [-11.08, 9.29, 15.18], [-12.93, 10.31, 15.18], [-9.24, 8.26, 15.18], [-12.01, 6.19, 16.78], [-10.16, 3.1, 16.78], [-12.01, 4.12, 16.78], [-12.01, 8.26, 16.78], [-9.24, 6.19, 18.38], [-11.08, 9.29, 18.38], [-12.93, 10.31, 18.38], [-9.24, 8.26, 18.38], [-12.01, 6.2, 19.96], [-10.16, 3.1, 19.97], [-12.01, 4.13, 19.96], [-12.01, 8.27, 19.97], [-9.24, 6.19, 21.5], [-11.08, 9.29, 21.54], [-12.93, 10.32, 21.58], [-9.25, 8.27, 21.53], [-12.01, 6.21, 23.1], [-10.16, 3.1, 23.21], [-12.02, 4.15, 23.15], [-12.0, 8.28, 23.19], [-14.77, 6.2, 24.67], [-11.02, 9.3, 24.64], [-12.77, 10.33, 24.7], [-9.35, 8.25, 24.58], [-6.46, 6.18, 7.37], [-4.62, 3.09, 7.37], [-6.31, 4.13, 7.24], [-6.62, 8.24, 7.25], [-3.7, 6.19, 8.89], [-7.39, 3.09, 8.67], [-9.23, 4.12, 8.8], [-5.54, 2.06, 8.8], [-6.46, 6.19, 10.42], [-4.62, 3.09, 10.43], [-6.46, 4.11, 10.39], [-6.47, 8.27, 10.39], [-3.69, 6.19, 11.98], [-7.39, 3.1, 11.98], [-9.24, 4.12, 11.98], [-5.54, 2.07, 11.98], [-6.47, 6.19, 13.58], [-4.62, 3.1, 13.58], [-6.47, 4.12, 13.58], [-6.47, 8.26, 13.58], [-3.69, 6.19, 15.18], [-7.39, 3.1, 15.18], [-9.24, 4.12, 15.18], [-5.54, 2.07, 15.18], [-6.47, 6.19, 16.78], [-4.62, 3.1, 16.78], [-6.47, 4.12, 16.78], [-6.47, 8.26, 16.78], [-3.69, 6.19, 18.38], [-7.39, 3.1, 18.38], [-9.24, 4.12, 18.38], [-5.54, 2.07, 18.38], [-6.46, 6.19, 19.96], [-4.62, 3.1, 19.99], [-6.46, 4.12, 19.97], [-6.46, 8.26, 19.97], [-3.71, 6.19, 21.58], [-7.4, 3.1, 21.54], [-9.22, 4.12, 21.52], [-5.54, 2.07, 21.58], [-6.46, 6.18, 23.1], [-4.66, 3.05, 23.26], [-6.47, 4.12, 23.19], [-6.45, 8.25, 23.15], [-9.24, 6.2, 24.43], [-7.45, 3.1, 24.64], [-9.12, 4.15, 24.58], [-5.7, 2.06, 24.7], [-0.92, 6.18, 7.37], [0.92, 3.09, 7.37], [-0.77, 4.13, 7.24], [-2.93, 2.04, 7.25], [1.84, 6.19, 8.89], [-1.85, 3.09, 8.67], [-3.69, 4.12, 8.8], [-0.0, 2.06, 8.8], [-0.92, 6.19, 10.42], [0.92, 3.09, 10.43], [-0.92, 4.11, 10.39], [-2.77, 2.08, 10.39], [0.0, 0.0, 11.98], [-1.85, 3.1, 11.98], [-3.69, 4.12, 11.98], [0.0, 2.07, 11.98], [-0.92, 6.19, 13.58], [0.92, 3.1, 13.58], [-0.92, 4.12, 13.58], [-2.77, 2.07, 13.58], [0.0, 0.0, 15.18], [-1.85, 3.1, 15.18], [-3.69, 4.12, 15.18], [0.0, 2.07, 15.18], [-0.92, 6.19, 16.78], [0.92, 3.1, 16.78], [-0.92, 4.12, 16.78], [-2.77, 2.07, 16.78], [0.0, 0.0, 18.38], [-1.85, 3.1, 18.38], [-3.69, 4.12, 18.38], [0.0, 2.07, 18.38], [-0.93, 6.19, 19.96], [-19.4, 9.29, 19.98], [-0.94, 4.12, 19.97], [-2.78, 2.07, 19.97], [-20.32, 6.2, 21.53], [-1.87, 3.09, 21.53], [-3.71, 4.11, 21.61], [-0.01, 2.08, 21.54], [-0.95, 6.19, 23.11], [0.92, 3.1, 23.19], [-0.95, 4.13, 23.15], [-2.8, 2.07, 23.18], [-3.7, 6.2, 24.67], [-1.78, 3.06, 24.61], [-3.61, 4.11, 24.87], [-0.12, 2.03, 24.57], [-17.55, 6.18, 7.37], [-13.86, 9.28, 7.37], [-15.55, 10.32, 7.24], [-17.7, 8.24, 7.25], [-14.78, 6.19, 8.89], [-16.63, 9.28, 8.67], [-18.47, 10.31, 8.8], [-14.78, 8.25, 8.8], [-17.55, 6.19, 10.42], [-13.85, 9.29, 10.43], [-15.7, 10.3, 10.39], [-17.55, 8.27, 10.39], [-14.78, 6.19, 11.98], [-16.62, 9.29, 11.98], [-18.47, 10.31, 11.98], [-14.78, 8.26, 11.98], [-17.55, 6.19, 13.58], [-13.85, 9.29, 13.58], [-15.7, 10.31, 13.58], [-17.55, 8.26, 13.58], [-14.78, 6.19, 15.18], [-16.62, 9.29, 15.18], [-18.47, 10.31, 15.18], [-14.78, 8.26, 15.18], [-17.55, 6.19, 16.78], [-13.85, 9.29, 16.78], [-15.7, 10.31, 16.78], [-17.55, 8.26, 16.78], [-14.78, 6.19, 18.38], [-16.62, 9.29, 18.38], [-18.47, 10.31, 18.38], [-14.78, 8.26, 18.38], [-17.53, 6.19, 19.96], [-13.85, 9.28, 19.99], [-15.69, 10.32, 19.96], [-17.54, 8.26, 19.97], [-14.76, 6.2, 21.59], [-16.61, 9.3, 21.53], [-18.46, 10.31, 21.54], [-14.76, 8.28, 21.61], [-17.52, 6.2, 23.11], [-13.81, 9.35, 23.26], [-15.67, 10.33, 23.18], [-17.52, 8.27, 23.16], [-20.32, 6.2, 24.56], [-16.69, 9.35, 24.61], [-18.35, 10.38, 24.57], [-14.86, 8.29, 24.87], [-7.73, 5.07, 37.57], [-3.97, 5.27, 37.57], [-6.96, 7.65, 36.5], [-4.75, 2.7, 36.5], [-2.47, 4.14, 35.37], [-5.85, 5.17, 35.37], [-8.16, 3.67, 34.5], [-3.55, 6.68, 34.51], [-7.25, 6.67, 33.29], [-4.47, 3.67, 33.28], [-7.92, 4.82, 31.13], [-3.94, 5.5, 31.05], [-7.02, 7.81, 29.86], [-4.79, 2.73, 29.7], [-2.18, 4.06, 29.06], [-6.16, 5.26, 29.0], [-8.22, 3.67, 27.87], [-3.62, 6.41, 28.04], [-7.27, 6.4, 26.71], [-4.33, 3.65, 27.0], [-0.96, 3.0, 37.57], [-17.52, 9.4, 37.57], [-0.19, 5.58, 36.5], [-18.3, 6.83, 36.5], [-16.01, 8.27, 35.37], [0.92, 3.11, 35.37], [-1.39, 1.6, 34.5], [-17.1, 10.81, 34.51], [-0.48, 4.61, 33.29], [-18.01, 7.8, 33.28], [-1.01, 2.69, 31.21], [-17.49, 9.72, 31.21], [-0.08, 5.71, 30.01], [-18.42, 6.7, 30.01], [-16.32, 8.35, 29.06], [0.91, 3.11, 29.04], [-1.31, 1.57, 28.0], [-17.19, 10.84, 28.0], [-0.47, 4.44, 26.89], [-18.02, 7.97, 26.89], [-14.51, 7.13, 37.57], [-10.74, 7.34, 37.57], [-13.73, 9.71, 36.5], [-11.53, 4.76, 36.5], [-9.24, 6.2, 35.37], [-12.63, 7.24, 35.37], [-14.94, 5.73, 34.5], [-10.32, 8.74, 34.51], [-14.03, 8.74, 33.29], [-11.24, 5.74, 33.28], [-14.56, 6.91, 31.05], [-10.58, 7.59, 31.13], [-13.71, 9.68, 29.71], [-11.48, 4.61, 29.86], [-9.25, 6.21, 28.87], [-12.34, 7.15, 29.0], [-14.88, 6.0, 28.04], [-10.27, 8.74, 27.86], [-14.16, 8.77, 27.01], [-11.23, 6.02, 26.7]], "largest_force_eV_per_A": 0.04}, "run_times": ["structure search with the learned potential PET-MAD and D3 (252 atoms): 575 s on 16 vCPUs (AMD EPYC).", "r²SCAN+rVV10 potentials and edges of a bulk crystal in our DFT code (4 atoms): 5 s on 16 vCPUs (AMD EPYC).", "HSE06 band edges of a bulk crystal in our DFT code (4 atoms): 9 s on 16 vCPUs (AMD EPYC).", "r²SCAN+rVV10 relaxation of a slab in our DFT code (252 atoms): 646 s on 60 vCPUs (Intel Xeon).", "r²SCAN+rVV10 single point of a slab in our DFT code (252 atoms): 491 s on 60 vCPUs (Intel Xeon).", "r²SCAN+rVV10 relaxation of a slab in our DFT code, 2 runs (60 to 192 atoms): 123 to 665 s each on 16 vCPUs (AMD EPYC, Intel Xeon).", "r²SCAN+rVV10 single point of a slab in our DFT code, 2 runs (60 to 192 atoms): 142 to 440 s each on 16 vCPUs (Intel Xeon)."]}